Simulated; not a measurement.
{"formula": "La6OsCl10", "space_group": "P-1", "property": "Bader charges", "method": {"name": "r²SCAN+rVV10, with Bader's analysis of the density", "program": "our DFT code", "known_error": "In our tests on over 100 crystals, our DFT code's and VASP's mean charges of an element differed by 0.01 e in the median, and by about 0.3 e at most, in perchlorates, where our DFT code's match a calculation with all the electrons."}, "notes": ["Sites are numbered by element in the order of the structure's list, and are given only where an element's atoms differ by 0.05 e or more.", "A Bader charge is not an oxidation state: in a salt it's usually smaller, and in an alloy it also counts how the atoms share the space.", "Our own script averages the atoms' charges, and gives any maximum of the density on a bond between two like atoms of a non-metal or metalloid to those atoms.", "The values leave out spin–orbit coupling."], "caution": "The crystal's structure or ground state is in some doubt; see the notes after the results.", "values": {"mean_charges_e": {"La": 1.71, "Os": -2.46, "Cl": -0.78}, "charges_of_unlike_sites_e": {"La1": 1.81, "La2": 1.77, "La3": 1.55}, "mean_basin_volumes_Å3": {"La": 23.3, "Os": 36.4, "Cl": 31.8}}, "structure": {"cell": {"a": 7.439, "b": 9.485, "c": 9.232, "alpha": 120.12, "beta": 98.58, "gamma": 107.84}, "sites": [["La", "2i", -0.0162, 0.6257, 0.8198], ["La", "2i", 0.1602, 0.0661, 0.7625], ["La", "2i", 0.372, 0.1631, 0.2365], ["Os", "1a", 0, 0, 0], ["Cl", "2i", 0.1533, 0.4099, 0.9119], ["Cl", "2i", 0.1665, 0.7086, 0.5796], ["Cl", "2i", 0.2379, 0.0197, 0.4375], ["Cl", "2i", 0.4493, 0.5247, 0.3321], ["Cl", "2i", 0.4315, 0.8276, 0.0299]], "relaxed_in": "r²SCAN+rVV10", "starting_structure": "a guess, made by putting other elements into another crystal's structure, and relaxing or resizing it with learned potentials"}, "ground_state": {"method": "r²SCAN+rVV10", "program": "our DFT code", "energy_above_hull_meV_per_atom": 29, "magnetic_order": "none"}, "notes_on_the_results": {"notes": ["The remaining notes are on the crystal's structure and ground state.", "The crystal's relaxation moved far from the starting structure.", "Started from a learned potential's guess instead, DFT relaxes the crystal into another form, with space group P-1 and 29.43 Å³ per atom, which is 14 meV per atom lower, and which the energy above the hull doesn't count.", "In r²SCAN+rVV10, a gap as narrow as this crystal's is often half the real one, or less."]}, "run_times": {"this_property": ["Our DFT code, r²SCAN+rVV10 single point with Bader charges (17 atoms, 80 k-points): 28 s on 16 vCPUs (Intel Xeon)."]}}